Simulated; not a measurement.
{"material": "Fm-3m ScB₁₂(110) on F-43m BN(110)", "family": "metals on semiconductors and insulators", "design": {"substrate": "BN F-43m", "film": "ScB12", "fit": 1}, "method": "One abrupt interface between two stoichiometric slabs in vacuum, at 0 K, with the film strained to the substrate. Indices are on the axes of each space group's standard setting. Each crystal was relaxed beforehand in r²SCAN+rVV10 in VASP. The learned potential PET-MAD ranked its faces and endings, and with D3 chose the arrangement, and but for magnetic metals and some other magnets set the film's thinning and inner displacements and each slab's far face, which DFT holds as they are. r²SCAN+rVV10 in our DFT code (PAW, 480 eV, dipole correction) relaxed up to 6 Å on each side of the interface, and the same atoms of each slab alone, for up to three pairs of endings. The values are those of the pair with the highest work of separation less the cost of its two cuts, which is the potential's less what the bare slabs gain in DFT. Band edges are those of the unstrained bulk crystals in HSE06, plus any spin–orbit shift from r²SCAN in VASP, lined up by the atoms' potentials in each slab's middle, and followed to the interface along any field there.", "check_against_measurements": {"summary": "The barriers were compared with published measurements on 249 pairs, whatever face was measured and with a pair's two barriers related by its measured gap, and were 0.45 eV off for electrons and 0.53 for holes (root mean square), with the largest misses on wide gaps. Their differences between two substrates under one metal beat predicting none, though for electrons only narrowly without the gaps of over 5 eV, but those between two metals on one substrate didn't: they were 0.44 eV off against 0.38, though 70% of those measured at 0.2 eV or more had the right sign. The works were compared with those of 62 pairs, mostly from liquid drops on ceramics or glass and then raised by 28% (the median by which the solid metals' calculated surface energies exceed their liquids' measured surface tensions), and were 0.76 J/m² too high on average, most of all on nitrides, SiC and diamond, and their differences were worse than predicting none (1.04 against 0.54 J/m²). The dipole is unchecked. Where two metals' barriers were calculated to differ by 0.65 eV or more, the measured difference was typically a third of that, so a ranking of metals is the calculation's, and may not hold in real contacts. The 25 electron barriers that were calculated at 0.6 eV or less, with 1.5 eV or more for holes, were 0.5 eV too low on average. About a fifth of the library was added after this comparison: most of its magnets, ordered alloys and semimetals, every crystal of over 24 atoms, and those with Pr, Nd or a noble gas. Eleven electron barriers with those metals, seven of them Cr's, were then 0.77 eV off, or 0.43 without Cr on BN, which was 2.2 eV too low. Three more were stopped unfinished.", "properties": {"electron barrier": {"bar": "missed, with an error in a change of substrate of 0.63 eV, against a bar of 0.40 and 1.31 for predicting no change", "least_change_taken_as_resolved": "0.65 eV"}, "hole barrier": {"bar": "missed, with an error in a change of substrate of 0.80 eV, against a bar of 0.40 and 1.71 for predicting no change", "least_change_taken_as_resolved": "0.8 eV"}}, "failed": {"a barrier's change between two metals on one substrate": "an error of 0.44 eV, against a bar of 0.40 and 0.38 for predicting no change", "work of separation": "an error in a change of 1.04 J/m², against a bar of 0.45 and 0.54 for predicting no change"}}, "known_limit": "Against measurements of liquid metals on crystals with a gap, this method's works of separation did worse than predicting no change. They are those of ideal, clean faces, and can be many times the measured ones, above all on diamond, SiC and nitrides. Our DFT code often warns that a k-mesh, which is shifted off Γ, lacks the crystal's symmetry. For 107 bulk crystals with that warning, the HSE06 gaps were within 0.1 eV of VASP's. Its effect on the slabs is untested.", "warnings": ["Nothing tests how far the two crystals would react in time, or whether this interface could be grown. Other faces, endings or oxygen contents can give very different values."], "caution": "Some of these results are doubtful; see the notes after them.", "substrate": {"formula": "BN", "space_group": "F-43m", "lattice_lengths_A": [3.611, 3.611, 3.611], "face": "(110)", "cells_in_the_ending": 1, "outer_planes_before_relaxing": "BN, BN at 1.3 Å, BN at 2.6 Å", "on_the_relaxed_bare_face": "each element's outermost atom lies at a depth of 0.0 Å for N and 0.2 Å for B", "hse06_gap_eV": 5.79, "r2scan_rvv10_gap_without_spin_orbit_coupling_eV": 4.96, "spin_orbit_coupling_included": false, "bare_ionisation_energy_eV": 7.96, "bare_electron_affinity_eV": 2.17}, "film": {"formula": "ScB12", "space_group": "Fm-3m", "lattice_lengths_A": [7.398, 7.398, 7.398], "face": "(110)", "cells_in_the_ending": 1, "outer_planes_before_relaxing": "B₅, B₅ at 0.9 Å, ScB₂ at 1.8 Å, B₅ at 2.6 Å", "on_the_relaxed_bare_face": "each element's outermost atom lies at a depth of 0.0 Å for B and 1.7 Å for Sc", "note": "The lattice lengths are the unstrained crystal's, and the bare levels the strained film's.", "bare_work_function_eV": 5.38}, "fit": "1 cell of ScB₁₂(110) on 4 of BN(110), with [1-10] along [1-10], in 36.9 Å² and 140 atoms; the film is strained by −2.4% and −2.4% in the plane and +0.7% along its normal", "values": {"electron_barrier_eV": 2.22, "hole_barrier_eV": 3.58, "work_of_separation_J_per_m2": 1.66, "shortest_distance_across_A": 1.6, "interface_dipole_eV": 0.99}, "standard_errors": {}, "definitions": {"electron_barrier_eV": "The substrate's conduction edge less the Fermi level.", "hole_barrier_eV": "The Fermi level less the substrate's valence edge.", "work_of_separation_J_per_m2": "The energy to part the interface into two relaxed slabs, with the film still strained.", "shortest_distance_across_A": "The shortest distance between an atom of the substrate and one of the film.", "interface_dipole_eV": "How far joining raises the film's levels against the substrate's, from where a common vacuum level puts them."}, "search": ["the learned potential PET-MAD, with D3's dispersion, relaxed 32 placings of 2 pairs of endings, and has a work of separation of 2.28 J/m² for this one", "BN ends, before relaxing and in one cell of its face, in BN, BN at 1.3 Å, BN at 2.6 Å", "ScB₁₂ ends, before relaxing and in one cell of its face, in B₅, B₅ at 0.9 Å, ScB₂ at 1.8 Å, B₅ at 2.6 Å"], "other_endings": ["in the same DFT with ScB₁₂ ending in ScB₂, B₅ at 0.9 Å, B₅ at 1.7 Å, ScB₂ at 2.6 Å, which ranks 0.07 J/m² behind: electron barrier 2.08 eV, hole barrier 3.72 eV, dipole −0.55 eV and work of separation 1.67 J/m², with a bare work function of 3.69 eV for ScB₁₂ and B–N nearest across (its joined cell's furthest atom, of B, moved 0.47 Å; less sure, for a slab that may have changed form)"], "bonding": "shortest distance across 1.60 Å (B–N, the film's atom first); contacts within 1.17 times their covalent radii and 0.7 Å of both atoms' shortest: B–N 10.8 per nm² at 1.60–1.62 Å, B–B 2.7 per nm² at 1.71 Å", "structure": {"cell_A": [[5.106, 0.0, 0.0], [0.0, 7.221, 0.0], [0.0, 0.0, 38.4]], "symbols": "B N B N B N B N B N B N B N B N B N B N B N B N B N B N B N B N B N B N B N B N B N B N B N B N B N B N B N B N B N B N B N B N B N B N B N B N B N B N B N B N B N B N B N B N Sc B B B B B B B B B B B B Sc B B B B B B B B B B B B Sc B B B B B B B B B B B B Sc B B B B B B B B B B B B", "substrate_atoms": 88, "positions_from_the_learned_potential_A": [[5.11, 3.42, 7.61], [1.28, 2.76, 7.39], [1.28, 1.8, 8.61], [5.11, 0.92, 8.63], [0.0, 7.22, 9.95], [1.28, 2.71, 9.93], [1.28, 1.81, 11.2], [0.0, 0.9, 11.2], [0.0, 3.61, 12.48], [1.28, 2.71, 12.48], [1.28, 1.81, 13.76], [0.0, 0.9, 13.76], [0.0, 0.0, 15.03], [1.28, 2.71, 15.03], [1.28, 1.81, 16.31], [0.0, 0.9, 16.31], [0.0, 0.02, 17.58], [1.28, 2.7, 17.6], [1.26, 1.78, 18.88], [0.01, 0.91, 18.9], [0.06, 0.01, 20.2], [1.27, 2.84, 20.09], [5.11, 7.03, 7.61], [1.28, 6.38, 7.39], [1.28, 5.41, 8.61], [5.11, 4.53, 8.63], [0.0, 3.61, 9.95], [1.28, 6.32, 9.93], [1.28, 5.42, 11.2], [0.0, 4.51, 11.2], [0.0, 7.22, 12.48], [1.28, 6.32, 12.48], [1.28, 5.42, 13.76], [0.0, 4.51, 13.76], [0.0, 3.61, 15.03], [1.28, 6.32, 15.03], [1.28, 5.42, 16.31], [0.0, 4.51, 16.31], [5.11, 3.6, 17.55], [1.27, 6.34, 17.58], [1.27, 5.43, 18.83], [5.1, 4.57, 18.85], [5.09, 3.55, 19.91], [1.31, 6.27, 20.14], [2.55, 3.42, 7.61], [3.83, 2.76, 7.39], [3.83, 1.8, 8.61], [2.55, 0.92, 8.63], [2.55, 7.22, 9.95], [3.83, 2.71, 9.93], [3.83, 1.81, 11.2], [2.55, 0.9, 11.2], [2.55, 3.61, 12.48], [3.83, 2.71, 12.48], [3.83, 1.81, 13.76], [2.55, 0.9, 13.76], [2.55, 0.0, 15.03], [3.83, 2.71, 15.03], [3.83, 1.81, 16.31], [2.55, 0.9, 16.31], [2.55, 7.22, 17.54], [3.83, 2.7, 17.6], [3.84, 1.78, 18.88], [2.55, 0.92, 18.93], [2.56, 7.03, 19.91], [3.8, 2.84, 20.09], [2.55, 7.03, 7.61], [3.83, 6.38, 7.39], [3.83, 5.41, 8.61], [2.55, 4.53, 8.63], [2.55, 3.61, 9.95], [3.83, 6.32, 9.93], [3.83, 5.42, 11.2], [2.55, 4.51, 11.2], [2.55, 7.22, 12.48], [3.83, 6.32, 12.48], [3.83, 5.42, 13.76], [2.55, 4.51, 13.76], [2.55, 3.61, 15.03], [3.83, 6.32, 15.03], [3.83, 5.42, 16.31], [2.55, 4.51, 16.31], [2.56, 3.6, 17.54], [3.83, 6.34, 17.58], [3.83, 5.44, 18.83], [2.55, 4.58, 18.82], [2.54, 3.56, 19.85], [3.82, 6.31, 20.14], [2.34, 0.67, 30.96], [4.01, 4.29, 30.94], [0.49, 4.27, 31.01], [0.25, 0.67, 30.2], [1.6, 5.31, 30.35], [3.24, 2.88, 30.5], [1.61, 3.25, 30.36], [3.23, 5.68, 30.51], [0.7, 6.48, 29.45], [4.08, 1.66, 29.64], [0.71, 2.07, 29.46], [4.07, 6.9, 29.65], [2.83, 4.28, 29.52], [5.08, 4.27, 28.43], [1.5, 0.67, 28.64], [3.17, 0.67, 28.59], [2.68, 4.28, 27.79], [4.15, 1.83, 27.74], [0.78, 6.56, 27.72], [4.15, 6.72, 27.75], [0.78, 2.0, 27.72], [3.36, 2.99, 26.85], [1.63, 5.4, 26.89], [3.36, 5.56, 26.86], [1.62, 3.16, 26.89], [0.07, 0.67, 26.86], [2.46, 0.67, 26.24], [4.32, 4.28, 26.11], [0.87, 4.28, 25.83], [4.88, 0.68, 25.18], [1.84, 5.63, 25.19], [3.54, 3.27, 24.98], [1.83, 2.94, 25.17], [3.55, 5.29, 25.0], [0.99, 6.89, 24.46], [4.41, 2.04, 24.17], [0.99, 1.67, 24.43], [4.42, 6.51, 24.2], [2.4, 4.3, 24.12], [5.07, 4.28, 23.2], [1.75, 0.65, 23.27], [3.41, 0.67, 23.68], [2.63, 4.32, 22.25], [4.17, 1.63, 22.5], [0.75, 6.54, 22.77], [4.17, 6.89, 22.56], [0.76, 1.98, 22.72], [3.36, 2.79, 21.65], [1.57, 5.59, 21.59], [3.41, 5.78, 21.6], [1.59, 2.99, 21.66], [0.25, 0.64, 21.77]], "relaxed_positions_A": [[5.11, 3.42, 7.61], [1.28, 2.76, 7.39], [1.28, 1.8, 8.61], [5.11, 0.92, 8.63], [0.0, 7.22, 9.95], [1.28, 2.71, 9.93], [1.28, 1.81, 11.2], [0.0, 0.9, 11.2], [0.0, 3.61, 12.48], [1.28, 2.71, 12.48], [1.28, 1.81, 13.76], [0.0, 0.9, 13.76], [0.0, 0.0, 15.03], [1.28, 2.71, 15.03], [1.28, 1.81, 16.31], [0.0, 0.9, 16.31], [0.0, 0.01, 17.59], [1.28, 2.69, 17.59], [1.27, 1.77, 18.91], [0.0, 0.91, 18.88], [0.04, -0.0, 20.18], [1.28, 2.83, 20.07], [5.11, 7.03, 7.61], [1.28, 6.38, 7.39], [1.28, 5.41, 8.61], [5.11, 4.53, 8.63], [0.0, 3.61, 9.95], [1.28, 6.32, 9.93], [1.28, 5.42, 11.2], [0.0, 4.51, 11.2], [0.0, 7.22, 12.48], [1.28, 6.32, 12.48], [1.28, 5.42, 13.76], [0.0, 4.51, 13.76], [0.0, 3.61, 15.03], [1.28, 6.32, 15.03], [1.28, 5.42, 16.31], [0.0, 4.51, 16.31], [5.1, 3.59, 17.58], [1.28, 6.33, 17.58], [1.26, 5.41, 18.84], [5.1, 4.53, 18.84], [5.11, 3.58, 20.02], [1.27, 6.25, 20.08], [2.55, 3.42, 7.61], [3.83, 2.76, 7.39], [3.83, 1.8, 8.61], [2.55, 0.92, 8.63], [2.55, 7.22, 9.95], [3.83, 2.71, 9.93], [3.83, 1.81, 11.2], [2.55, 0.9, 11.2], [2.55, 3.61, 12.48], [3.83, 2.71, 12.48], [3.83, 1.81, 13.76], [2.55, 0.9, 13.76], [2.55, 0.0, 15.03], [3.83, 2.71, 15.03], [3.83, 1.81, 16.31], [2.55, 0.9, 16.31], [2.56, 7.22, 17.6], [3.82, 2.69, 17.59], [3.83, 1.78, 18.92], [2.55, 0.9, 18.95], [2.56, 7.02, 20.06], [3.8, 2.84, 20.1], [2.55, 7.03, 7.61], [3.83, 6.38, 7.39], [3.83, 5.41, 8.61], [2.55, 4.53, 8.63], [2.55, 3.61, 9.95], [3.83, 6.32, 9.93], [3.83, 5.42, 11.2], [2.55, 4.51, 11.2], [2.55, 7.22, 12.48], [3.83, 6.32, 12.48], [3.83, 5.42, 13.76], [2.55, 4.51, 13.76], [2.55, 3.61, 15.03], [3.83, 6.32, 15.03], [3.83, 5.42, 16.31], [2.55, 4.51, 16.31], [2.55, 3.59, 17.55], [3.83, 6.33, 17.58], [3.85, 5.42, 18.85], [2.55, 4.56, 18.81], [2.55, 3.54, 19.84], [3.84, 6.29, 20.09], [2.34, 0.74, 30.99], [4.0, 4.36, 30.97], [0.48, 4.34, 31.04], [0.24, 0.74, 30.23], [1.6, 5.38, 30.38], [3.23, 2.95, 30.53], [1.61, 3.32, 30.39], [3.22, 5.75, 30.54], [0.69, 6.55, 29.48], [4.07, 1.73, 29.67], [0.7, 2.14, 29.49], [4.07, 6.96, 29.68], [2.83, 4.35, 29.55], [5.08, 4.34, 28.46], [1.5, 0.74, 28.67], [3.17, 0.74, 28.62], [2.67, 4.35, 27.82], [4.14, 1.9, 27.77], [0.77, 6.63, 27.75], [4.15, 6.79, 27.78], [0.77, 2.06, 27.75], [3.35, 3.06, 26.88], [1.62, 5.47, 26.92], [3.36, 5.63, 26.89], [1.62, 3.23, 26.92], [0.07, 0.74, 26.89], [2.47, 0.75, 26.21], [4.32, 4.34, 26.16], [0.85, 4.35, 25.89], [4.85, 0.74, 25.19], [1.84, 5.66, 25.23], [3.57, 3.38, 24.99], [1.83, 3.05, 25.21], [3.57, 5.31, 25.0], [1.0, 6.92, 24.5], [4.46, 2.14, 24.17], [0.99, 1.79, 24.47], [4.47, 6.54, 24.22], [2.44, 4.36, 24.09], [5.03, 4.37, 23.12], [1.84, 0.73, 23.47], [3.48, 0.73, 23.82], [2.62, 4.38, 22.24], [4.13, 1.66, 22.53], [0.79, 6.67, 22.79], [4.16, 6.97, 22.58], [0.79, 1.97, 22.73], [3.38, 2.86, 21.66], [1.63, 5.8, 21.57], [3.34, 5.95, 21.57], [1.52, 3.05, 21.65], [0.17, 0.69, 21.74]], "largest_force_eV_per_A": 0.148}, "notes_on_the_results": {"warnings": ["ScB₁₂ has few states at its Fermi level, which its faces, strain or doping can therefore move, and it's calculated without spin–orbit coupling.", "In the joined cell, through much of the slab of ScB₁₂, some distances between neighbours have changed by about 0.4 Å beyond any strain, so it may no longer have the structure that is named."]}, "run_times": ["structure search with the learned potential PET-MAD and D3 (140 atoms): 513 s on 16 vCPUs (AMD EPYC).", "r²SCAN+rVV10 potentials and edges of a bulk crystal in our DFT code (2 atoms): 5 s on 16 vCPUs (AMD EPYC).", "HSE06 band edges of a bulk crystal in our DFT code (2 atoms): 6 s on 16 vCPUs (AMD EPYC).", "r²SCAN+rVV10 relaxation of a slab in our DFT code, 7 runs (52 to 140 atoms): 44 to 382 s each on 16 vCPUs (AMD EPYC, Intel Xeon).", "r²SCAN+rVV10 single point of a slab in our DFT code, 5 runs (52 to 140 atoms): 49 to 465 s each on 16 vCPUs (AMD EPYC, Intel Xeon)."]}